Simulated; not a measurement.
{"formula": "Zr12InSn3", "space_group": "P4/mmm", "property": "plasma frequency and Fermi velocity", "method": {"name": "r²SCAN", "program": "The DFT code and BoltzTraP2 26.3.1", "known_error": "In our tests on 28 metals, its plasma frequencies missed the measured ones by 13% in the median and were mostly too high, most of all in the magnets Fe and FeSn, at 1.7 and 2.6 times the measured."}, "notes": ["BoltzTraP2 interpolated the bands from 2541 irreducible k-points. The sums over the Fermi surface are at 300 K, without spin–orbit coupling. The plasma frequency is Drude's, unscreened. All electrons are taken to have one mean free path λ, which isn't calculated. Correlations that make electrons heavier are left out."], "structure": {"cell": {"a": 4.468, "c": 17.853}, "sites": [["Zr", "1a", 0, 0, 0], ["Zr", "1b", 0, 0, 0.5], ["Zr", "2g", 0, 0, 0.2489], ["Zr", "4i", 0, 0.5, 0.1251], ["Zr", "4i", 0, 0.5, 0.3743], ["In", "1c", 0.5, 0.5, 0], ["Sn", "1d", 0.5, 0.5, 0.5], ["Sn", "2h", 0.5, 0.5, 0.2505]], "relaxed_in": "r²SCAN", "starting_structure": "a guess, made by putting other elements into another crystal's structure, and relaxing or resizing it with learned potentials"}, "values": {"plasma_frequency_eV": 3.27, "rms_fermi_velocity_1e5_m_per_s": 3.4, "resistivity_times_mean_free_path_1e-16_ohm_m2": 17.1, "lowest_plasma_frequency_eV": 3.11, "highest_plasma_frequency_eV": 3.35, "resistivity_times_mean_free_path_along_best_axis_1e-16_ohm_m2": 16.2, "resistivity_times_mean_free_path_along_worst_axis_1e-16_ohm_m2": 19.4}, "ground_state": {"method": "r²SCAN", "program": "dft", "energy_above_hull_meV_per_atom": 22, "magnetic_order": "none"}, "notes_on_the_results": {"notes": ["The plasma frequency is 3.35 eV in the ab plane and 3.11 along c, with a root mean square of 3.27. On their own k-mesh, these sums have 0.79 states per eV and atom at the Fermi level.", "The resistivity times λ is 16.2 × 10⁻¹⁶ Ω m² in the ab plane and 19.4 along c, with a harmonic mean of 17.1."]}, "run_times": {"this_property": ["r²SCAN single point with band energies, 13 runs (16 atoms, 243 k-points): from 11 s (bands at 40 k-points) to 65 s (bands at 960 k-points) on 16 vCPUs (AMD EPYC), summing to 8.6 min.", "BoltzTraP2, band interpolation and Boltzmann transport, 6 runs (16 atoms, 14 bands): from 3 s (40 irreducible k-points) to 58 s (2,541 irreducible k-points) on 4 vCPUs (AMD EPYC), summing to 82 s.", "Together these used 2.4 vCPU-hours."]}}